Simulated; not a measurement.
{"formula": "BaMn3Ge2", "space_group": "P6_3/mmc", "property": "plasma frequency and Fermi velocity", "method": {"name": "r²SCAN", "program": "The DFT code and BoltzTraP2 26.3.1", "known_error": "In our tests on 28 metals, its plasma frequencies missed the measured ones by 13% in the median and were mostly too high, most of all in the magnets Fe and FeSn, at 1.7 and 2.6 times the measured."}, "notes": ["BoltzTraP2 interpolated the bands from 8385 irreducible k-points. The sums over the Fermi surface are at 300 K, without spin–orbit coupling. The plasma frequency is Drude's, unscreened. All electrons are taken to have one mean free path λ, which isn't calculated. Correlations that make electrons heavier are left out.", "These are the figures of the magnetic order that is given, and can change much with that order.", "The remaining notes are on the crystal's structure and ground state.", "r²SCAN can give a metal moments that are too large, or that the real one lacks, and can choose the wrong order.", "r²SCAN's large moments on Mn made several metals' volumes over 5% too large in our tests."], "caution": "The crystal's structure or ground state is in some doubt; see the notes after the results.", "structure": {"cell": {"a": 4.349, "c": 15.722}, "sites": [["Ba", "2b", 0, 0, 0.25], ["Mn", "2a", 0, 0, 0], ["Mn", "4f", "1/3", "2/3", 0.0651], ["Ge", "4f", "1/3", "2/3", 0.6032]], "relaxed_in": "r²SCAN", "starting_structure": "a guess, made by putting other elements into a known structure and scaling its cell"}, "values": {"plasma_frequency_eV": 2.87, "rms_fermi_velocity_1e5_m_per_s": 4.62, "resistivity_times_mean_free_path_1e-16_ohm_m2": 29.7, "lowest_plasma_frequency_eV": 2.83, "highest_plasma_frequency_eV": 2.93, "resistivity_times_mean_free_path_along_best_axis_1e-16_ohm_m2": 28.5, "resistivity_times_mean_free_path_along_worst_axis_1e-16_ohm_m2": 30.4, "spin_polarisation_of_current_percent": 62}, "ground_state": {"method": "r²SCAN", "program": "dft", "energy_above_hull_meV_per_atom": 38, "magnetic_order": "ferrimagnetic", "kind_of_order_is_decided_in_this_method": false}, "notes_on_the_results": {"notes": ["The plasma frequency is 2.83 eV in the ab plane and 2.93 along c, with a root mean square of 2.87.", "The resistivity times λ is 30.4 × 10⁻¹⁶ Ω m² in the ab plane and 28.5 along c, with a harmonic mean of 29.7.", "The mean plasma frequency is 2.58 eV for the majority spin and 1.24 eV for the minority spin, which add in squares. In these sums the two spins have 0.19 and 0.13 states per eV and atom, with root-mean-square velocities of 5.38 and 3.16 × 10⁵ m/s. With one relaxation time, the current's spin polarisation is 62%, in favour of the majority spin.", "The remaining notes are on the crystal's structure and ground state.", "The magnetic order is undecided, since the lowest states are too close to rank with confidence."]}, "run_times": {"this_property": ["r²SCAN single point with band energies, 31 runs (12 atoms, 576 k-points, spin-polarised): from 19 s (bands at 32 k-points) to 79 s (bands at 599 k-points) on 16 vCPUs (AMD EPYC), summing to 29 min.", "BoltzTraP2, band interpolation and Boltzmann transport, 6 runs (12 atoms): from 5 s (12 bands, 32 irreducible k-points) to 86 s (12 bands, 2,979 irreducible k-points) on 4 vCPUs (Intel Xeon), summing to 2.1 min.", "BoltzTraP2, band interpolation and Boltzmann transport (12 atoms, 13 bands, 8,385 irreducible k-points): 7.5 min on 32 vCPUs (AMD EPYC).", "Together these used 12 vCPU-hours."]}}